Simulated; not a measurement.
{"material": "Pm-3m YPd₃(110) on Cmc2₁ ZrGeTe₄(010)", "family": "metals on semiconductors and insulators", "design": {"substrate": "ZrGeTe4", "film": "YPd3", "fit": 1}, "method": "One abrupt interface between two stoichiometric slabs in vacuum, at 0 K, with the film strained to the substrate. Indices are on the axes of each space group's standard setting. Each crystal was relaxed beforehand in r²SCAN+rVV10 in VASP. The learned potential PET-MAD ranked its faces and endings, and with D3 chose the arrangement, and but for magnetic metals and some other magnets set the film's thinning and inner displacements and each slab's far face, which DFT holds as they are. r²SCAN+rVV10 in our DFT code (PAW, 480 eV, dipole correction) relaxed up to 6 Å on each side of the interface, and the same atoms of each slab alone, for up to three pairs of endings. The values are those of the pair with the highest work of separation less the cost of its two cuts, which is the potential's less what the bare slabs gain in DFT. Band edges are those of the unstrained bulk crystals in HSE06, plus any spin–orbit shift from r²SCAN in VASP, lined up by the atoms' potentials in each slab's middle, and followed to the interface along any field there.", "check_against_measurements": {"summary": "The barriers were compared with published measurements on 249 pairs, whatever face was measured and with a pair's two barriers related by its measured gap, and were 0.45 eV off for electrons and 0.53 for holes (root mean square), with the largest misses on wide gaps. Their differences between two substrates under one metal beat predicting none, though for electrons only narrowly without the gaps of over 5 eV, but those between two metals on one substrate didn't: they were 0.44 eV off against 0.38, though 70% of those measured at 0.2 eV or more had the right sign. The works were compared with those of 62 pairs, mostly from liquid drops on ceramics or glass and then raised by 28% (the median by which the solid metals' calculated surface energies exceed their liquids' measured surface tensions), and were 0.76 J/m² too high on average, most of all on nitrides, SiC and diamond, and their differences were worse than predicting none (1.04 against 0.54 J/m²). The dipole is unchecked. Where two metals' barriers were calculated to differ by 0.65 eV or more, the measured difference was typically a third of that, so a ranking of metals is the calculation's, and may not hold in real contacts. The 25 electron barriers that were calculated at 0.6 eV or less, with 1.5 eV or more for holes, were 0.5 eV too low on average. About a fifth of the library was added after this comparison: most of its magnets, ordered alloys and semimetals, every crystal of over 24 atoms, and those with Pr, Nd or a noble gas. Eleven electron barriers with those metals, seven of them Cr's, were then 0.77 eV off, or 0.43 without Cr on BN, which was 2.2 eV too low. Three more were stopped unfinished.", "properties": {"electron barrier": {"bar": "missed, with an error in a change of substrate of 0.63 eV, against a bar of 0.40 and 1.31 for predicting no change", "least_change_taken_as_resolved": "0.65 eV"}, "hole barrier": {"bar": "missed, with an error in a change of substrate of 0.80 eV, against a bar of 0.40 and 1.71 for predicting no change", "least_change_taken_as_resolved": "0.8 eV"}}, "failed": {"a barrier's change between two metals on one substrate": "an error of 0.44 eV, against a bar of 0.40 and 0.38 for predicting no change", "work of separation": "an error in a change of 1.04 J/m², against a bar of 0.45 and 0.54 for predicting no change"}}, "known_limit": "Against measurements of liquid metals on crystals with a gap, this method's works of separation did worse than predicting no change. They are those of ideal, clean faces, and can be many times the measured ones, above all on diamond, SiC and nitrides. Our DFT code often warns that a k-mesh, which is shifted off Γ, lacks the crystal's symmetry. For 107 bulk crystals with that warning, the HSE06 gaps were within 0.1 eV of VASP's. Its effect on the slabs is untested.", "warnings": ["Spin–orbit coupling may close or invert ZrGeTe₄'s gap, which these edges don't allow for, so they may be out by a few tenths of an eV.", "Nothing tests how far the two crystals would react in time, or whether this interface could be grown. Other faces, endings or oxygen contents can give very different values."], "substrate": {"formula": "ZrGeTe4", "space_group": "Cmc2_1", "lattice_lengths_A": [3.995, 16.255, 11.091], "face": "(010)", "cells_in_the_ending": 1, "outer_planes_before_relaxing": "Te, Te at 1.3 Å, Te at 1.7 Å, Zr at 2.2 Å", "on_the_relaxed_bare_face": "each element's outermost atom lies at a depth of 0.0 Å for Te, 2.2 Å for Zr and 3.4 Å for Ge", "hse06_gap_eV": 0.64, "r2scan_rvv10_gap_without_spin_orbit_coupling_eV": 0.45, "spin_orbit_coupling_included": true, "bare_ionisation_energy_eV": 4.75, "bare_electron_affinity_eV": 4.12}, "film": {"formula": "YPd3", "space_group": "Pm-3m", "lattice_lengths_A": [4.083, 4.083, 4.083], "face": "(110)", "cells_in_the_ending": 1, "outer_planes_before_relaxing": "Pd₂, YPd at 1.4 Å, Pd₂ at 2.9 Å", "on_the_relaxed_bare_face": "each element's outermost atom lies at a depth of 0.0 Å for Pd and 1.3 Å for Y", "note": "The lattice lengths are the unstrained crystal's, and the bare levels the strained film's.", "bare_work_function_eV": 4.51}, "fit": "2 cells of YPd₃(110) on 1 of ZrGeTe₄(010), with [001] along [100], in 44.3 Å² and 68 atoms; the film is strained by −2.1% and −4.0% in the plane and +3.0% along its normal", "values": {"electron_barrier_eV": 0.31, "hole_barrier_eV": 0.33, "work_of_separation_J_per_m2": 1.47, "shortest_distance_across_A": 2.59, "interface_dipole_eV": 0.08}, "standard_errors": {"work_of_separation_J_per_m2": 0.01, "electron_barrier_eV": 0.01, "hole_barrier_eV": 0.01, "interface_dipole_eV": 0.62}, "definitions": {"electron_barrier_eV": "The substrate's conduction edge less the Fermi level.", "hole_barrier_eV": "The Fermi level less the substrate's valence edge.", "work_of_separation_J_per_m2": "The energy to part the interface into two relaxed slabs, with the film still strained.", "shortest_distance_across_A": "The shortest distance between an atom of the substrate and one of the film.", "interface_dipole_eV": "How far joining raises the film's levels against the substrate's, from where a common vacuum level puts them.", "standard_errors": "Rough allowances for tied endings, a field in a slab, charge in r²SCAN's bands or a semimetal's gap on the k-mesh. They aren't statistical, and leave out the method's own error."}, "search": ["the learned potential PET-MAD, with D3's dispersion, relaxed 32 placings of 3 pairs of endings, and has a work of separation of 1.68 J/m² for this one", "ZrGeTe₄ ends, before relaxing and in one cell of its face, in Te, Te at 1.3 Å, Te at 1.7 Å, Zr at 2.2 Å", "YPd₃ ends, before relaxing and in one cell of its face, in Pd₂, YPd at 1.4 Å, Pd₂ at 2.9 Å"], "other_endings": ["in the same DFT with YPd₃ ending in YPd, Pd₂ at 1.4 Å, YPd at 2.9 Å, which ranks 0.01 J/m² behind: electron barrier 0.28 eV, hole barrier 0.35 eV, dipole −1.15 eV and work of separation 1.46 J/m², with a bare work function of 3.25 eV for YPd₃ and Pd–Te nearest across (its joined cell's furthest atom, of Te, moved 0.76 Å)", "in the same DFT with YPd₃ ending in Pd, YPd at 1.4 Å, Pd₂ at 2.9 Å (the cut goes through a plane of Pd₂, and leaves it partly filled, with Pd), which ranks 0.06 J/m² behind: electron barrier 0.40 eV, hole barrier 0.24 eV, dipole −0.65 eV and work of separation 1.45 J/m², with a bare work function of 3.87 eV for YPd₃ and Pd–Te nearest across (its joined cell's furthest atom, of Te, moved 0.61 Å)", "another pair of endings ties with the first, in this ranking or in the potential's alone, so its values could have come first"], "bonding": "shortest distance across 2.59 Å (Pd–Te, the film's atom first); contacts within 1.17 times their covalent radii and 0.7 Å of both atoms' shortest: Pd–Te 20.3 per nm² at 2.59–2.86 Å, Pd–Zr 2.3 per nm² at 2.97 Å", "structure": {"cell_A": [[3.995, 0.0, 0.0], [0.0, 11.091, 0.0], [0.0, 0.0, 48.0]], "symbols": "Te Te Te Zr Te Ge Ge Te Zr Te Te Te Te Te Te Zr Te Ge Ge Te Zr Te Te Te Te Te Te Zr Te Ge Ge Te Zr Te Te Te Y Pd Pd Pd Y Pd Pd Pd Y Pd Pd Pd Y Pd Pd Pd Y Pd Pd Pd Y Pd Pd Pd Y Pd Pd Pd Y Pd Pd Pd", "substrate_atoms": 36, "positions_from_the_learned_potential_A": [[0.01, 10.73, 6.58], [0.0, 2.08, 7.82], [1.99, 8.04, 8.18], [2.0, 0.02, 8.7], [2.0, 4.7, 9.82], [3.99, 7.69, 9.94], [2.0, 2.13, 10.62], [0.0, 10.26, 10.74], [4.0, 5.55, 11.85], [4.0, 2.52, 12.36], [2.0, 7.61, 12.7], [2.0, 5.22, 14.03], [2.0, 10.76, 14.62], [2.0, 2.07, 15.96], [0.0, 8.07, 16.29], [4.0, 0.01, 16.81], [0.0, 4.7, 17.94], [2.0, 7.66, 18.04], [0.0, 2.12, 18.74], [2.0, 10.24, 18.84], [2.0, 5.55, 19.97], [2.0, 2.52, 20.49], [4.0, 7.61, 20.82], [4.0, 5.22, 22.16], [4.0, 10.76, 22.75], [4.0, 2.07, 24.08], [2.0, 8.07, 24.42], [2.0, 0.02, 24.87], [2.0, 4.67, 26.47], [0.0, 7.61, 26.15], [2.0, 1.96, 27.07], [3.99, 10.18, 26.79], [0.0, 5.94, 28.39], [0.01, 1.43, 28.92], [2.0, 8.08, 29.11], [2.0, 4.37, 29.9], [2.0, 4.08, 41.42], [2.0, 1.3, 41.33], [0.0, 2.7, 40.01], [0.0, 10.99, 40.01], [2.0, 1.3, 38.47], [2.0, 4.07, 38.53], [0.0, 11.0, 37.01], [3.99, 2.69, 37.01], [2.0, 4.06, 35.56], [2.0, 1.29, 35.51], [3.99, 2.66, 34.08], [3.99, 10.99, 34.0], [2.0, 1.26, 32.49], [2.0, 4.07, 32.71], [3.99, 10.96, 31.06], [3.99, 2.74, 31.18], [2.0, 9.62, 41.42], [2.0, 6.85, 41.33], [0.0, 8.24, 40.01], [0.0, 5.45, 40.01], [2.0, 6.85, 38.47], [2.0, 9.62, 38.53], [0.0, 5.46, 37.01], [3.99, 8.23, 37.01], [2.0, 9.63, 35.48], [2.0, 6.86, 35.54], [3.99, 8.24, 34.02], [3.99, 5.49, 34.14], [2.0, 6.9, 32.55], [2.0, 9.6, 32.5], [4.0, 5.44, 31.32], [4.0, 8.26, 30.95]], "relaxed_positions_A": [[0.01, 10.73, 6.58], [0.0, 2.08, 7.82], [1.99, 8.04, 8.18], [2.0, 0.02, 8.7], [2.0, 4.7, 9.82], [3.99, 7.69, 9.94], [2.0, 2.13, 10.62], [0.0, 10.26, 10.74], [4.0, 5.55, 11.85], [4.0, 2.52, 12.36], [2.0, 7.61, 12.7], [2.0, 5.22, 14.03], [2.0, 10.76, 14.62], [2.0, 2.07, 15.96], [0.0, 8.07, 16.29], [4.0, 0.01, 16.81], [0.0, 4.7, 17.94], [2.0, 7.66, 18.04], [0.0, 2.12, 18.74], [2.0, 10.24, 18.84], [2.0, 5.55, 19.97], [2.0, 2.52, 20.49], [4.0, 7.61, 20.82], [4.0, 5.22, 22.16], [4.0, 10.76, 22.75], [4.0, 2.07, 24.08], [2.0, 8.07, 24.42], [2.0, 0.02, 24.9], [2.0, 4.6, 26.5], [0.0, 7.59, 26.15], [2.0, 1.93, 27.12], [4.0, 10.16, 26.81], [0.0, 5.9, 28.41], [0.0, 1.39, 28.97], [2.0, 8.08, 29.11], [2.0, 4.43, 29.98], [2.0, 4.11, 41.46], [2.0, 1.33, 41.37], [0.0, 2.73, 40.05], [0.0, 11.03, 40.05], [2.0, 1.33, 38.51], [2.0, 4.11, 38.57], [0.0, 11.04, 37.05], [3.99, 2.72, 37.05], [2.0, 4.09, 35.62], [2.0, 1.32, 35.55], [4.0, 2.71, 34.1], [4.0, 11.02, 34.03], [2.0, 1.32, 32.6], [2.0, 4.11, 32.74], [4.0, 11.01, 31.13], [4.0, 2.77, 31.17], [2.0, 9.66, 41.46], [2.0, 6.88, 41.37], [0.0, 8.28, 40.05], [0.0, 5.48, 40.05], [2.0, 6.88, 38.51], [2.0, 9.65, 38.57], [0.0, 5.49, 37.05], [3.99, 8.27, 37.05], [2.0, 9.66, 35.55], [2.0, 6.89, 35.57], [4.0, 8.28, 34.05], [4.0, 5.51, 34.15], [2.0, 6.94, 32.61], [2.0, 9.63, 32.49], [4.0, 5.49, 31.35], [4.0, 8.34, 30.94]], "largest_force_eV_per_A": 0.036}, "run_times": ["structure search with the learned potential PET-MAD and D3 (68 atoms): 138 s on 16 vCPUs (AMD EPYC).", "r²SCAN+rVV10 potentials and edges of a bulk crystal in our DFT code (12 atoms): 12 s on 16 vCPUs (AMD EPYC).", "HSE06 band edges of a bulk crystal in our DFT code (12 atoms): 29 s on 16 vCPUs (AMD EPYC).", "r²SCAN+rVV10 relaxation of a slab in our DFT code, 7 runs (32 to 68 atoms): 37 to 357 s each on 16 vCPUs (Intel Xeon).", "r²SCAN+rVV10 single point of a slab in our DFT code, 7 runs (32 to 68 atoms): 32 to 302 s each on 16 vCPUs (AMD EPYC, Intel Xeon)."]}